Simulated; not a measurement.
{"series": "Ordered monolayers: R = 12,12,12-trifluorododecyl; bare Ni(111); 4.81 molecules per nm²", "what_changes": "the head", "about": "These values are gathered from the members' own records, and the series may have further members that aren't given here. A pair of members is compared in the methods that have both. The methods disagree on it if two put it in opposite orders, each by more than any stated margin, and it's otherwise too close to tell if one is within that margin. Signs are counted likewise. A percentage is null where the mean size is within the margin. Agreement between methods doesn't show that they're right.", "quantities": [{"quantity": "the energy of the equation, per molecule, in eV", "methods_and_checks": ["Plane-wave PAW DFT in VASP 6.6.1, at 0 K with no vibrations. rev-vdW-DF2 relaxed the structures, and r²SCAN+rVV10, optB88-vdW and BEEF-vdW are single points on those. These calculations missed our marks against measured monolayers, as their changes of work function are off by 69 to 87%, mostly too negative, and their energies are unchecked. A second, harder search of 55 random layers found a packing over 0.1 eV lower for 3 of them, by up to 0.3 eV (16%). It moved their changes of work function, which depend strongly on the packing, by about 0.14 eV (12%) on average, and by up to 1.6 eV."], "members": [{"member": "R–COOH → RCOO* + ½ H₂", "rev-vdW-DF2": -1.76, "r²SCAN+rVV10": -2.12, "optB88-vdW": -2.33, "BEEF-vdW": -1.32}, {"member": "R–PO(OH)₂ → RPO₃H* + ½ H₂", "rev-vdW-DF2": -2.32, "r²SCAN+rVV10": -2.74, "optB88-vdW": -2.89, "BEEF-vdW": -1.78}, {"member": "R–SH → RS* + ½ H₂", "rev-vdW-DF2": -2.63, "r²SCAN+rVV10": -2.81, "optB88-vdW": -3.03, "BEEF-vdW": -1.95}], "agreement": {"margin": 0.1, "all methods": {"on_each_member's_sign": {"agree": 3, "disagree": 0}, "on_each_pair's_order": {"agree": 2, "disagree": 0, "too_close_to_tell": 1}}, "r²SCAN+rVV10 against rev-vdW-DF2": {"on_each_member's_sign": {"agree": 3, "disagree": 0}, "on_each_pair's_order": {"agree": 2, "disagree": 0, "too_close_to_tell": 1}, "mean_difference": -0.32, "mean_absolute_difference_as_percent_of_the_mean_size": 14.3, "mean_absolute_difference_in_changes_between_members_as_percent_of_their_mean_size": 27.6}, "optB88-vdW against rev-vdW-DF2": {"on_each_member's_sign": {"agree": 3, "disagree": 0}, "on_each_pair's_order": {"agree": 3, "disagree": 0}, "mean_difference": -0.513, "mean_absolute_difference_as_percent_of_the_mean_size": 23.0, "mean_absolute_difference_in_changes_between_members_as_percent_of_their_mean_size": 19.5}, "BEEF-vdW against rev-vdW-DF2": {"on_each_member's_sign": {"agree": 3, "disagree": 0}, "on_each_pair's_order": {"agree": 3, "disagree": 0}, "mean_difference": 0.553, "mean_absolute_difference_as_percent_of_the_mean_size": 24.7, "mean_absolute_difference_in_changes_between_members_as_percent_of_their_mean_size": 27.6}}}, {"quantity": "the change of work function, in eV", "methods_and_checks": ["Plane-wave PAW DFT in VASP 6.6.1, at 0 K with no vibrations. rev-vdW-DF2 relaxed the structures, and r²SCAN+rVV10, optB88-vdW and BEEF-vdW are single points on those. These calculations missed our marks against measured monolayers, as their changes of work function are off by 69 to 87%, mostly too negative, and their energies are unchecked. A second, harder search of 55 random layers found a packing over 0.1 eV lower for 3 of them, by up to 0.3 eV (16%). It moved their changes of work function, which depend strongly on the packing, by about 0.14 eV (12%) on average, and by up to 1.6 eV."], "members": [{"member": "R–COOH → RCOO* + ½ H₂", "rev-vdW-DF2": 0.01, "r²SCAN+rVV10": 0.18, "optB88-vdW": 0.07, "BEEF-vdW": 0.24}, {"member": "R–PO(OH)₂ → RPO₃H* + ½ H₂", "rev-vdW-DF2": 0.69, "r²SCAN+rVV10": 0.81, "optB88-vdW": 0.74, "BEEF-vdW": 0.9}, {"member": "R–SH → RS* + ½ H₂", "rev-vdW-DF2": -0.2, "r²SCAN+rVV10": -0.04, "optB88-vdW": -0.16, "BEEF-vdW": 0.0}], "agreement": {"margin": 0.3, "all methods": {"on_each_member's_sign": {"agree": 1, "disagree": 0, "too_close_to_tell": 2}, "on_each_pair's_order": {"agree": 2, "disagree": 0, "too_close_to_tell": 1}}, "r²SCAN+rVV10 against rev-vdW-DF2": {"on_each_member's_sign": {"agree": 1, "disagree": 0, "too_close_to_tell": 2}, "on_each_pair's_order": {"agree": 2, "disagree": 0, "too_close_to_tell": 1}, "mean_difference": 0.15, "mean_absolute_difference_as_percent_of_the_mean_size": null, "mean_absolute_difference_in_changes_between_members_as_percent_of_their_mean_size": 5.6}, "optB88-vdW against rev-vdW-DF2": {"on_each_member's_sign": {"agree": 1, "disagree": 0, "too_close_to_tell": 2}, "on_each_pair's_order": {"agree": 2, "disagree": 0, "too_close_to_tell": 1}, "mean_difference": 0.05, "mean_absolute_difference_as_percent_of_the_mean_size": null, "mean_absolute_difference_in_changes_between_members_as_percent_of_their_mean_size": 2.2}, "BEEF-vdW against rev-vdW-DF2": {"on_each_member's_sign": {"agree": 1, "disagree": 0, "too_close_to_tell": 2}, "on_each_pair's_order": {"agree": 2, "disagree": 0, "too_close_to_tell": 1}, "mean_difference": 0.213, "mean_absolute_difference_as_percent_of_the_mean_size": null, "mean_absolute_difference_in_changes_between_members_as_percent_of_their_mean_size": 3.4}}}]}